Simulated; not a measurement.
{"material": "Fm-3m NiO(100) on C2/c Ba₂ZnO₃(001)", "family": "junctions of semiconductors and insulators", "design": {"substrate": "Ba2ZnO3", "film": "NiO", "fit": 1}, "method": "One abrupt interface between two stoichiometric slabs in vacuum, at 0 K, with the film strained to the substrate. Indices are on the axes of each space group's standard setting. Each crystal was relaxed beforehand in r²SCAN+rVV10 in VASP. The learned potential PET-MAD ranked its faces and endings, and with D3 chose the arrangement, and but for magnetic metals and some other magnets set the film's thinning and inner displacements and each slab's far face, which DFT holds as they are. r²SCAN+rVV10 in our DFT code (PAW, 480 eV, dipole correction) relaxed up to 6 Å on each side of the interface, and the same atoms of each slab alone, for up to three pairs of endings. The values are those of the pair with the highest work of separation less the cost of its two cuts, which is the potential's less what the bare slabs gain in DFT. Band edges are those of the unstrained bulk crystals in HSE06, plus any spin–orbit shift from r²SCAN in VASP, lined up by the atoms' potentials in each slab's middle, and followed to the interface along any field there.", "check_against_measurements": {"summary": "The valence offsets were compared with published measurements on 103 pairs, whatever face was measured, and the conduction offsets on 40, many of them derived from measured gaps. They were 0.91 and 0.93 eV off (root mean square). Half of the valence offsets were within 0.38 eV, but 19 missed by over 1 eV, and the worst by 3.9 eV. Sorted afterwards, those with a face that is said to be made neutral by a partly filled plane, or with a warning of a field, did no better than predicting no change, and those with a gap of over 6 eV were about 1.2 eV off. The work and the dipole are unchecked. About a fifth of the library was added after this comparison: most of its magnets, ordered alloys and semimetals, every crystal of over 24 atoms, and those with Pr, Nd or a noble gas.", "properties": {"valence offset": {"bar": "missed, with a mean error in a change of 0.92 eV, against a bar of 0.35 and 1.76 for predicting no change", "least_change_taken_as_resolved": "0.95 eV"}, "conduction offset": {"bar": "missed, with a mean error in a change of 0.70 eV, against a bar of 0.35 and 1.42 for predicting no change", "least_change_taken_as_resolved": "0.95 eV"}}}, "known_limit": "Our DFT code often warns that a k-mesh, which is shifted off Γ, lacks the crystal's symmetry. For 107 bulk crystals with that warning, the HSE06 gaps were within 0.1 eV of VASP's. Its effect on the slabs is untested.", "warnings": ["HSE06 can miss a magnet's gap by over 1 eV. It makes those of iron(III)'s and chromium(III)'s oxides too wide, and those of manganese(II)'s compounds too narrow.", "Nothing tests how far the two crystals would react in time, or whether this interface could be grown. Other faces, endings or oxygen contents can give very different values."], "substrate": {"formula": "Ba2ZnO3", "space_group": "C2/c", "lattice_lengths_A": [5.803, 11.328, 12.557], "face": "(001)", "cells_in_the_ending": 1, "outer_planes_before_relaxing": "O, Ba at 0.5 Å, BaO at 1.4 Å, Zn at 1.6 Å", "on_the_relaxed_bare_face": "each element's outermost atom lies at a depth of 0.0 Å for O, 0.3 Å for Ba and 1.3 Å for Zn", "hse06_gap_eV": 4.47, "r2scan_rvv10_gap_without_spin_orbit_coupling_eV": 3.44, "spin_orbit_coupling_included": true, "bare_ionisation_energy_eV": 5.2, "bare_electron_affinity_eV": 0.74}, "film": {"formula": "NiO", "space_group": "Fm-3m", "lattice_lengths_A": [4.149, 4.149, 4.149], "face": "(100)", "cells_in_the_ending": 1, "outer_planes_before_relaxing": "Ni₂O₂, Ni₂O₂ at 2.1 Å", "on_the_relaxed_bare_face": "each element's outermost atom lies at a depth of 0.0 Å for O and 0.0 Å for Ni", "space_group_note": "The group is that without the spins. The cell was relaxed in a magnetic order of lower symmetry.", "note": "The lattice lengths are the unstrained crystal's, and the bare levels the strained film's.", "hse06_gap_eV": 4.63, "r2scan_rvv10_gap_without_spin_orbit_coupling_eV": 2.4, "spin_orbit_coupling_included": false, "bare_ionisation_energy_eV": 6.02, "bare_electron_affinity_eV": 1.39}, "fit": "2 cells of NiO(100) on 1 of Ba₂ZnO₃(001), with [011] along [100], in 32.9 Å² and 108 atoms; the film is strained by −1.2% and −3.4% in the plane and +1.4% along its normal", "values": {"valence_offset_eV": 0.39, "conduction_offset_eV": 0.55, "work_of_separation_J_per_m2": 0.99, "shortest_distance_across_A": 2.0, "interface_dipole_eV": 1.21, "alignment": "staggered (type II), with the lower conduction edge in Ba₂ZnO₃ and the higher valence edge in NiO"}, "standard_errors": {}, "definitions": {"valence_offset_eV": "The film's valence edge less the substrate's.", "conduction_offset_eV": "The film's conduction edge less the substrate's.", "work_of_separation_J_per_m2": "The energy to part the interface into two relaxed slabs, with the film still strained.", "shortest_distance_across_A": "The shortest distance between an atom of the substrate and one of the film.", "interface_dipole_eV": "How far joining raises the film's levels against the substrate's, from where a common vacuum level puts them."}, "search": ["the learned potential PET-MAD, with D3's dispersion, relaxed 32 placings, and has a work of separation of 0.96 J/m² for this one", "Ba₂ZnO₃ ends, before relaxing and in one cell of its face, in O, Ba at 0.5 Å, BaO at 1.4 Å, Zn at 1.6 Å", "NiO ends, before relaxing and in one cell of its face, in Ni₂O₂, Ni₂O₂ at 2.1 Å", "the potential has no spin, and was given Mg in place of Ni"], "other_endings": [], "bonding": "shortest distance across 2.00 Å (Ni–O, the film's atom first); contacts within 1.17 times their covalent radii and 0.7 Å of both atoms' shortest: Ni–O 3.0 per nm² at 2.00 Å, Ni–Ba 6.1 per nm² at 2.94–3.91 Å, O–Ba 3.0 per nm² at 3.21 Å", "magnetism": ["bulk NiO is antiferromagnetic, with 1.6 µB on Ni, which came lowest from 3 collinear starts in VASP's r²SCAN before it was relaxed, by 170 meV for each magnetic atom; longer and non-collinear orders weren't tried, and the real crystal's may differ", "in our DFT code's spheres, which differ from VASP's, its magnetic atoms nearest the interface have 1.5 to 1.6 µB on Ni, against 1.5 µB on Ni at the bare face; inside the slab they have 1.6 µB on Ni", "NiO's cells are counted as magnetic ones, and its slab's moments needn't cancel", "with spins started as in the bulk, the joined cell has 0.0 µB, and its parts 0.0"], "moments_of_the_structures_atoms_bohr_magnetons": [0.0, -0.0, 0.0, 0.0, -0.0, 0.0, 0.0, 0.0, 0.0, 0.0, 0.0, 0.0, -0.0, -0.0, 0.0, 0.0, 0.0, 0.0, 0.0, 0.0, -0.0, -0.0, 0.0, 0.0, -0.0, -0.0, 0.0, 0.0, -0.0, -0.0, -0.0, -0.0, -0.0, 0.0, -0.01, -0.06, 1.54, 0.06, -1.54, -0.06, 1.56, -0.03, -1.56, 0.03, 1.55, -0.0, -1.55, 0.0, 1.55, -0.0, -1.55, 0.0, 1.55, -0.0, -1.55, 0.0, 1.55, 0.0, -1.55, -0.0, 1.54, 0.0, -1.54, 0.0, 1.55, 0.03, -1.55, -0.05, 1.5, -0.06, -1.47, 0.05, 1.54, 0.06, -1.54, -0.06, 1.56, -0.03, -1.56, 0.03, 1.55, -0.0, -1.55, 0.0, 1.55, -0.0, -1.55, 0.0, 1.55, -0.0, -1.55, 0.0, 1.55, -0.0, -1.55, -0.0, 1.55, 0.0, -1.54, 0.0, 1.55, 0.05, -1.55, 0.04, 1.53, -0.05, -1.58, 0.05], "structure": {"cell_A": [[5.803, 0.0, 0.0], [2.901, 5.664, 0.0], [0.0, 0.0, 50.4]], "symbols": "O Ba O Ba Zn O O Zn Ba O Ba O O Ba O Ba Zn O O Zn Ba O Ba O O Ba O Ba Zn O O Zn Ba O Ba O Ni O Ni O Ni O Ni O Ni O Ni O Ni O Ni O Ni O Ni O Ni O Ni O Ni O Ni O Ni O Ni O Ni O Ni O Ni O Ni O Ni O Ni O Ni O Ni O Ni O Ni O Ni O Ni O Ni O Ni O Ni O Ni O Ni O Ni O Ni O Ni O", "substrate_atoms": 36, "positions_from_the_learned_potential_A": [[6.51, 4.36, 6.65], [3.18, 4.28, 6.97], [2.92, 1.95, 7.82], [6.13, 2.32, 8.03], [3.25, 0.02, 7.99], [7.81, 5.61, 9.11], [4.86, 4.57, 9.15], [3.6, 5.65, 10.23], [3.59, 2.31, 10.42], [6.76, 1.92, 10.63], [6.49, 4.48, 11.34], [3.44, 4.55, 11.87], [3.75, 1.12, 12.74], [0.7, 1.18, 13.25], [6.2, 3.73, 13.97], [3.6, 3.34, 14.22], [6.5, 5.64, 14.35], [8.14, 5.63, 15.44], [2.33, 1.08, 15.44], [3.97, 5.64, 16.52], [6.86, 3.34, 16.66], [4.26, 3.73, 16.91], [3.96, 1.18, 17.63], [0.92, 1.12, 18.14], [7.03, 4.55, 19.0], [3.96, 4.48, 19.5], [3.7, 1.92, 20.27], [6.88, 2.3, 20.43], [6.85, 5.64, 20.63], [8.43, 5.61, 21.8], [5.56, 4.57, 21.72], [1.4, 0.05, 22.88], [4.31, 2.33, 22.82], [1.72, 1.96, 23.05], [7.22, 4.3, 23.81], [4.05, 4.4, 24.27], [1.16, 1.61, 43.74], [2.61, 0.2, 43.75], [6.96, 4.44, 43.74], [5.51, 3.03, 43.75], [2.61, 0.2, 41.61], [6.96, 4.44, 41.59], [5.51, 3.03, 41.61], [1.16, 1.61, 41.59], [6.96, 4.44, 39.48], [5.51, 3.03, 39.46], [1.16, 1.61, 39.48], [2.61, 0.2, 39.46], [5.51, 3.03, 37.34], [1.16, 1.61, 37.34], [2.61, 0.2, 37.34], [6.96, 4.44, 37.34], [1.16, 1.61, 35.24], [2.61, 0.19, 35.24], [6.96, 4.44, 35.24], [5.51, 3.02, 35.24], [2.61, 0.19, 33.14], [6.96, 4.43, 33.14], [5.51, 3.02, 33.14], [1.16, 1.6, 33.14], [6.96, 4.44, 31.0], [5.52, 3.01, 31.02], [1.16, 1.6, 30.99], [2.61, 0.19, 31.02], [5.49, 3.03, 28.86], [1.16, 1.62, 28.87], [2.58, 0.18, 28.85], [6.96, 4.44, 28.9], [4.05, 1.63, 26.79], [2.63, 0.18, 26.71], [6.96, 4.44, 26.9], [5.53, 3.02, 26.68], [4.06, 1.61, 43.74], [5.51, 0.2, 43.75], [4.06, 4.44, 43.74], [2.61, 3.03, 43.75], [5.51, 0.2, 41.61], [4.06, 4.44, 41.59], [2.61, 3.03, 41.61], [4.06, 1.61, 41.59], [4.06, 4.44, 39.48], [2.61, 3.03, 39.46], [4.06, 1.61, 39.48], [5.51, 0.2, 39.46], [2.61, 3.03, 37.34], [4.06, 1.61, 37.34], [5.51, 0.2, 37.34], [4.06, 4.44, 37.34], [4.06, 1.61, 35.24], [5.51, 0.19, 35.24], [4.06, 4.44, 35.24], [2.61, 3.02, 35.24], [5.51, 0.19, 33.14], [4.06, 4.43, 33.14], [2.61, 3.02, 33.14], [4.06, 1.6, 33.14], [4.06, 4.44, 31.0], [2.61, 3.01, 31.02], [4.06, 1.6, 30.99], [5.51, 0.19, 31.02], [2.63, 3.03, 28.85], [4.06, 1.59, 28.87], [5.54, 0.18, 28.85], [4.06, 4.43, 28.95], [1.16, 1.58, 26.71], [5.48, 0.19, 26.69], [4.07, 4.44, 26.24], [2.59, 3.03, 26.68]], "relaxed_positions_A": [[6.51, 4.36, 6.65], [3.18, 4.28, 6.97], [2.92, 1.95, 7.82], [6.13, 2.32, 8.03], [3.25, 0.02, 7.99], [7.81, 5.61, 9.11], [4.86, 4.57, 9.15], [3.6, 5.65, 10.23], [3.59, 2.31, 10.42], [6.76, 1.92, 10.63], [6.49, 4.48, 11.34], [3.44, 4.55, 11.87], [3.75, 1.12, 12.74], [0.7, 1.18, 13.25], [6.2, 3.73, 13.97], [3.6, 3.34, 14.22], [6.5, 5.64, 14.35], [8.14, 5.63, 15.44], [2.33, 1.08, 15.44], [3.97, 5.64, 16.52], [6.86, 3.34, 16.66], [4.26, 3.73, 16.91], [3.96, 1.18, 17.63], [0.92, 1.12, 18.14], [7.03, 4.55, 19.0], [3.97, 4.49, 19.55], [3.72, 1.92, 20.27], [6.87, 2.31, 20.48], [6.86, 5.65, 20.67], [8.45, 5.61, 21.82], [5.58, 4.57, 21.76], [1.41, 0.05, 22.93], [4.31, 2.29, 22.91], [1.73, 1.97, 23.05], [7.23, 4.29, 23.96], [4.07, 4.39, 24.33], [1.15, 1.63, 43.63], [2.61, 0.21, 43.64], [6.96, 4.46, 43.63], [5.51, 3.04, 43.64], [2.61, 0.21, 41.5], [6.96, 4.46, 41.48], [5.51, 3.04, 41.5], [1.16, 1.63, 41.48], [6.96, 4.46, 39.37], [5.51, 3.04, 39.35], [1.16, 1.63, 39.37], [2.61, 0.21, 39.35], [5.51, 3.04, 37.23], [1.16, 1.63, 37.23], [2.61, 0.21, 37.23], [6.96, 4.46, 37.23], [1.16, 1.62, 35.13], [2.61, 0.21, 35.13], [6.96, 4.46, 35.13], [5.51, 3.04, 35.13], [2.61, 0.2, 33.03], [6.96, 4.45, 33.03], [5.51, 3.03, 33.03], [1.16, 1.62, 33.03], [6.96, 4.44, 30.94], [5.51, 3.02, 30.92], [1.16, 1.61, 30.92], [2.61, 0.2, 30.92], [5.49, 3.03, 28.8], [1.15, 1.62, 28.79], [2.59, 0.18, 28.8], [6.96, 4.44, 28.87], [4.05, 1.62, 26.76], [2.63, 0.19, 26.7], [6.94, 4.43, 26.88], [5.53, 3.01, 26.68], [4.06, 1.63, 43.63], [5.51, 0.21, 43.64], [4.06, 4.46, 43.63], [2.61, 3.04, 43.64], [5.51, 0.21, 41.5], [4.06, 4.46, 41.48], [2.61, 3.04, 41.5], [4.06, 1.63, 41.48], [4.06, 4.46, 39.37], [2.61, 3.04, 39.35], [4.06, 1.63, 39.37], [5.51, 0.21, 39.35], [2.61, 3.04, 37.23], [4.06, 1.63, 37.23], [5.51, 0.21, 37.23], [4.06, 4.46, 37.23], [4.06, 1.62, 35.13], [5.51, 0.21, 35.13], [4.06, 4.46, 35.13], [2.61, 3.04, 35.13], [5.51, 0.2, 33.03], [4.06, 4.45, 33.03], [2.61, 3.03, 33.03], [4.06, 1.62, 33.03], [4.06, 4.44, 30.92], [2.6, 3.02, 30.92], [4.06, 1.61, 30.92], [5.51, 0.2, 30.92], [2.62, 3.03, 28.8], [4.06, 1.6, 28.81], [5.53, 0.18, 28.79], [4.06, 4.44, 28.85], [1.16, 1.57, 26.71], [5.47, 0.19, 26.66], [4.07, 4.44, 26.33], [2.58, 3.02, 26.68]], "largest_force_eV_per_A": 0.047}, "run_times": ["structure search with the learned potential PET-MAD and D3 (108 atoms): 190 s on 16 vCPUs (AMD EPYC).", "r²SCAN+rVV10 potentials and edges of a bulk crystal in our DFT code, 2 runs (4 to 24 atoms): 7 to 14 s each on 16 vCPUs (AMD EPYC).", "HSE06 band edges of a bulk crystal in our DFT code (24 atoms): 9 s on 60 vCPUs (AMD EPYC).", "HSE06 band edges of a bulk crystal in our DFT code (4 atoms): 9 s on 16 vCPUs (AMD EPYC).", "r²SCAN+rVV10 relaxation of a slab in our DFT code, 3 runs (36 to 108 atoms): 92 to 1,095 s each on 16 vCPUs (Intel Xeon).", "r²SCAN+rVV10 single point of a slab in our DFT code, 3 runs (36 to 108 atoms): 29 to 291 s each on 16 vCPUs (Intel Xeon)."]}